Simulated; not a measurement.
{"subject": "Diffusion of the O interstitial, at charge 0, along the (10-14) twin boundary of Al2O3 (corundum)", "series": ["Interstitials diffusing along the (10-14) twin boundary of Al2O3 (corundum), in which the moving element or its charge changes", "Diffusion of the O interstitial, at charge 0, along grain boundaries of Al2O3 (corundum), in which the boundary changes"], "method": "Plane-wave PAW r²SCAN, at a cutoff of 540 eV, with no spin–orbit coupling, zero-point energy, tunnelling or entropy. The periodic cell has 240 sites and one defect, 8.5 Å from its images. Its size is fixed, as are the atoms at its second boundary, 15.6 Å away. The perfect crystal's cell has 270 sites, and meshes that are about as dense. A learned potential proposed the defect's forms and the hops between them, some of several atoms at once, within about 4.5 Å of the boundary. An optimiser of ours then relaxed on r²SCAN's forces the forms that might be lowest, and the forms and saddles of the lowest routes, aiming at 0.03 eV/Å, on 3 k-points and with a Gaussian smearing of 0.01 eV. Those runs had no spin. For some lesser hop it found only a path that stays under the route's top, and no saddle. Hops in which atoms pass from site to site in a ring round the cell were left out. Each relaxed hop was traced from end to end, in steps that move no atom by more than about 0.7 Å, so a short one may have no points but its ends and its top. No frequencies were calculated. Each energy is a single point on 3 k-points, with a search for lower electronic states, extrapolated from a smearing of 0.01 eV. In the hybrids that search is the program's lighter one. The other methods are such single points on r²SCAN's deciding structures, on 3 k-points, scaled to their own volume of Al2O3: HSE06 (510 eV, lengths × 0.9986), DD-PBE0 (510 eV, lengths × 0.9956) and PBEsol (510 eV, lengths × 1.0026). Lengths, charges and moments are r²SCAN's. DD-PBE0 is a dielectric-dependent hybrid, whose share of exact exchange, 0.322, is one over r²SCAN's electronic permittivity of the host. Levels are means over the k-points, counted from the perfect crystal's valence edge. One with little share near the defect is the host's. A route is a chain of hops that carries the defect on without end, at least partly along the named direction, and its migration barrier is its highest point over that defect's lowest form. Of the host's atoms only O was sent from site to site, so forms and routes with antisites weren't sought, though any that turned up count. They could raise or lower the barrier. The clean boundary has the crystal's composition, and a strongly bound defect may mean that a real one doesn't. Each migration barrier counts from the lowest state in its own cell, so where the boundary binds the mover it can have a higher one than the crystal and still carry more.", "known_errors": "In random cases with a gap, a second search, twice as hard and on another potential, changed the easiest direction's value by 0.14 eV on average (10% of the mean value), and by over 0.1 eV in 2 of 12, and the other direction's by 0.05 eV on average (3% of the mean value), and by over 0.1 eV in 1 of 10. In tests, mostly of metals' grain boundaries, a new search in a cell of about twice the area changed the easiest direction's value by 0.15 eV on average (8% of the mean value), and by over 0.1 eV in 7 of 12, and the other direction's by 0.13 eV on average (6% of the mean value), and by over 0.1 eV in 3 of 11. One ordered boundary or interface at 0 K isn't a real one, which is more disordered and has many routes.", "lab_check": "This sort missed its lab check, of migration barriers in oxides. The mean error of r²SCAN was 2.69 eV for 6 measured activation energies, none in HfO₂ (75% of their size, with all of ours too low). Differences between movers in one oxide were off by 2.33 eV, or 166% of their measured size. A measured one can include the cost of forming the defect, which a migration barrier doesn't.", "clean_boundary": {"method": "r²SCAN", "crystal": "corundum", "disorientation_deg": 94.29, "energy_J_m2": 1.953, "excess_volume_A": 0.11, "roomiest_hole_radius_A": 1.94, "roomiest_hole_radius_in_the_bulk_A": 1.93, "repeat_in_coincidence_cells": 1, "found_by": "A search of 707 trials on interatomic potentials, ranked by the learned PET-MAD, varied the grains' slide, the boundary's number of atoms and its repeat, at the crystal's composition. r²SCAN relaxed the lowest candidates, and this is the lowest of those that ended soundly, or the simplest that ties with it.", "electron's_potential_in_the_upper_grain_over_the_lower_eV": 0.24}, "gap_of_the_perfect_crystal_eV": {"r²SCAN": 7.15, "HSE06": 8.17, "DD-PBE0": 9.82, "PBEsol": 6.04}, "in_the_perfect_crystal": [{"defect": "the O interstitial", "searched": {"PET-MAD": {"starts": 76, "forms": 6, "paths": 106}, "r²SCAN": {"forms": 3, "paths": 4, "further_tops_looked_at": 6}}, "forms": [{"form": "A", "O_atom_farthest_off_a_site": {"neighbours_A": {"O": [1.46]}, "next_atom_beyond_those_A": 1.85, "Voronoi_volume_A3": 8.0, "from_the_nearest_O_site_A": 0.74, "Bader_charge_e": -0.92}, "levels": {"r²SCAN": {"highest_filled": {"eV": 0.52, "share_near_the_defect": 0.9}, "lowest_empty": {"eV": 6.39, "share_near_the_defect": 0.93}}, "HSE06": {"highest_filled": {"eV": 0.39, "share_near_the_defect": 0.88}, "lowest_empty": {"eV": 8.05, "share_near_the_defect": 0.91}}}, "over_the_lowest_form_eV": {"r²SCAN": 0.0}}, {"form": "B", "O_atom_farthest_off_a_site": {"neighbours_A": {"O": [1.42]}, "next_atom_beyond_those_A": 1.73, "Voronoi_volume_A3": 8.3, "from_the_nearest_O_site_A": 0.88, "Bader_charge_e": -0.86}, "host_atoms_well_off_their_sites": 1, "levels": {"r²SCAN": {"highest_filled": {"eV": 0.66, "share_near_the_defect": 0.87}, "lowest_empty": {"eV": 6.98, "share_near_the_defect": 0.91}}}, "over_the_lowest_form_eV": {"r²SCAN": 0.2}}, {"form": "C", "O_atom_farthest_off_a_site": {"neighbours_A": {"O": [1.39]}, "next_atom_beyond_those_A": 1.79, "Voronoi_volume_A3": 7.9, "from_the_nearest_O_site_A": 0.71, "Bader_charge_e": -0.91}, "levels": {"r²SCAN": {"highest_filled": {"eV": 0.63, "share_near_the_defect": 0.77}, "lowest_empty": {"eV": 7.29, "share_near_the_defect": 0.85}}}, "over_the_lowest_form_eV": {"r²SCAN": 0.23}}], "main_hops": [{"hop": 1, "between_forms": ["A", "B"], "atoms_that_move_A": [["O", 0.73]], "O_at_the_top": {"neighbours_A": {"O": [1.42]}, "next_atom_beyond_those_A": 1.85, "Voronoi_volume_A3": 7.6, "Bader_charge_e": -0.99}, "levels": {"r²SCAN": {"highest_filled": {"eV": 1.07, "share_near_the_defect": 0.94}, "lowest_empty": {"eV": 6.92, "share_near_the_defect": 0.97}}}, "top_over_its_two_ends_eV": {"r²SCAN": [0.37, 0.17]}, "top_over_the_lowest_form_eV": {"r²SCAN": 0.37}}, {"hop": 2, "between_forms": ["B", "B"], "atoms_that_move_A": [["O", 0.97]], "O_at_the_top": {"neighbours_A": {"O": [1.37], "Al": [1.78, 1.78]}, "next_atom_beyond_those_A": 2.32, "Voronoi_volume_A3": 8.2, "Bader_charge_e": -0.87}, "levels": {"r²SCAN": {"highest_filled": {"eV": 1.13, "share_near_the_defect": 0.81}, "lowest_empty": {"eV": 7.6, "share_near_the_defect": 0.45}}}, "top_over_its_two_ends_eV": {"r²SCAN": [0.41, 0.41]}, "top_over_the_lowest_form_eV": {"r²SCAN": 0.61}}, {"hop": 3, "between_forms": ["B", "B"], "atoms_that_move_A": [["O", 1.42]], "O_at_the_top": {"neighbours_A": {"O": [1.74, 1.74], "Al": [1.77, 1.77]}, "next_atom_beyond_those_A": 2.29, "Voronoi_volume_A3": 7.0, "Bader_charge_e": -0.94}, "levels": {"r²SCAN": {"highest_filled": {"eV": 0.63, "share_near_the_defect": 0.82}, "lowest_empty": {"eV": 4.59, "share_near_the_defect": 0.96}}, "HSE06": {"highest_filled": {"eV": 0.84, "share_near_the_defect": 0.83}, "lowest_empty": {"eV": 5.92, "share_near_the_defect": 0.96}}}, "top_over_its_two_ends_eV": {"r²SCAN": [0.97, 0.97]}, "top_over_the_lowest_form_eV": {"r²SCAN": 1.17}}, {"hop": 4, "between_forms": ["B", "A"], "atoms_that_move_A": [["O", 1.49]], "O_at_the_top": {"neighbours_A": {"Al": [1.69], "O": [1.73, 1.78]}, "next_atom_beyond_those_A": 2.16, "Voronoi_volume_A3": 8.0, "Bader_charge_e": -0.79}, "levels": {"r²SCAN": {"highest_filled": {"eV": 0.7, "share_near_the_defect": 0.86}, "lowest_empty": {"eV": 4.62, "share_near_the_defect": 0.95}}, "HSE06": {"highest_filled": {"eV": 0.68, "share_near_the_defect": 0.8}, "lowest_empty": {"eV": 5.99, "share_near_the_defect": 0.95}}}, "top_over_its_two_ends_eV": {"r²SCAN": [1.01, 1.21]}, "top_over_the_lowest_form_eV": {"r²SCAN": 1.21}}], "lowest_route_in_any_direction": {"hops_in_a_repeat": 4, "repeat_A": 4.76, "highest_hop": 4, "migration_barrier_eV": {"r²SCAN": 1.21, "HSE06": 1.49, "DD-PBE0": 1.66, "PBEsol": 1.11}}}], "at_the_boundary": [{"defect": "the O interstitial", "searched": {"PET-MAD": {"starts": 207, "forms": 41, "paths": 1560}, "r²SCAN": {"forms": 8, "paths": 9, "further_tops_looked_at": 41}}, "forms": [{"form": "A", "O_atom_farthest_off_a_site": {"height_A": 0.76, "neighbours_A": {"O": [1.45], "Al": [1.79, 1.89]}, "next_atom_beyond_those_A": 2.34, "Voronoi_volume_A3": 7.9, "from_the_nearest_O_site_A": 1.35, "Bader_charge_e": -0.9}, "host_atoms_well_off_their_sites": 1, "levels": {"r²SCAN": {"highest_filled": {"eV": 0.71, "share_near_the_defect": 0.77}, "lowest_empty": {"eV": 5.67, "share_near_the_defect": 0.93}}, "HSE06": {"highest_filled": {"eV": 0.62, "share_near_the_defect": 0.74}, "lowest_empty": {"eV": 7.31, "share_near_the_defect": 0.9}}}, "over_the_lowest_form_eV": {"r²SCAN": 0.0}}, {"form": "B", "O_atom_farthest_off_a_site": {"height_A": 0.4, "neighbours_A": {"O": [1.41], "Al": [1.77, 1.79]}, "next_atom_beyond_those_A": 2.38, "Voronoi_volume_A3": 8.2, "from_the_nearest_O_site_A": 0.92, "Bader_charge_e": -0.91}, "host_atoms_well_off_their_sites": 1, "levels": {"r²SCAN": {"highest_filled": {"eV": 0.64, "share_near_the_defect": 0.78}, "lowest_empty": {"eV": 6.15, "share_near_the_defect": 0.91}}}, "over_the_lowest_form_eV": {"r²SCAN": 0.15}}, {"form": "C", "O_atom_farthest_off_a_site": {"height_A": 0.41, "neighbours_A": {"O": [1.41], "Al": [1.77, 1.79]}, "next_atom_beyond_those_A": 2.38, "Voronoi_volume_A3": 8.2, "from_the_nearest_O_site_A": 0.92, "Bader_charge_e": -0.91}, "host_atoms_well_off_their_sites": 1, "levels": {"r²SCAN": {"highest_filled": {"eV": 0.63, "share_near_the_defect": 0.78}, "lowest_empty": {"eV": 6.15, "share_near_the_defect": 0.91}}}, "over_the_lowest_form_eV": {"r²SCAN": 0.15}}, {"form": "D", "O_atom_farthest_off_a_site": {"height_A": 0.8, "neighbours_A": {"O": [1.45], "Al": [1.74]}, "next_atom_beyond_those_A": 2.19, "Voronoi_volume_A3": 8.4, "from_the_nearest_O_site_A": 1.37, "Bader_charge_e": -0.84}, "host_atoms_well_off_their_sites": 1, "levels": {"r²SCAN": {"highest_filled": {"eV": 0.59, "share_near_the_defect": 0.75}, "lowest_empty": {"eV": 5.57, "share_near_the_defect": 0.92}}}, "over_the_lowest_form_eV": {"r²SCAN": 0.24}}, {"form": "E", "O_atom_farthest_off_a_site": {"height_A": 0.19, "neighbours_A": {"O": [1.43], "Al": [1.76, 1.8]}, "next_atom_beyond_those_A": 2.36, "Voronoi_volume_A3": 8.3, "from_the_nearest_O_site_A": 0.82, "Bader_charge_e": -0.89}, "host_atoms_well_off_their_sites": 1, "levels": {"r²SCAN": {"highest_filled": {"eV": 0.39, "share_near_the_defect": 0.7}, "lowest_empty": {"eV": 6.29, "share_near_the_defect": 0.89}}}, "over_the_lowest_form_eV": {"r²SCAN": 0.39}}, {"form": "F", "O_atom_farthest_off_a_site": {"height_A": 0.7, "neighbours_A": {"O": [1.44], "Al": [1.73]}, "next_atom_beyond_those_A": 2.01, "Voronoi_volume_A3": 8.7, "from_the_nearest_O_site_A": 1.11, "Bader_charge_e": -0.86}, "host_atoms_well_off_their_sites": 1, "levels": {"r²SCAN": {"highest_filled": {"eV": 0.23, "share_near_the_defect": 0.14}, "lowest_empty": {"eV": 5.78, "share_near_the_defect": 0.92}}}, "over_the_lowest_form_eV": {"r²SCAN": 0.51}}, {"form": "G", "O_atom_farthest_off_a_site": {"height_A": 1.31, "neighbours_A": {"O": [1.46]}, "next_atom_beyond_those_A": 1.77, "Voronoi_volume_A3": 8.4, "from_the_nearest_O_site_A": 0.85, "Bader_charge_e": -0.9}, "host_atoms_well_off_their_sites": 1, "levels": {"r²SCAN": {"highest_filled": {"eV": 0.64, "share_near_the_defect": 0.89}, "lowest_empty": {"eV": 5.98, "share_near_the_defect": 0.87}}}, "over_the_lowest_form_eV": {"r²SCAN": 0.76}}, {"form": "H", "O_atom_farthest_off_a_site": {"height_A": 0.19, "neighbours_A": {"O": [1.49], "Al": [1.75]}, "next_atom_beyond_those_A": 2.05, "Voronoi_volume_A3": 7.9, "from_the_nearest_O_site_A": 1.54, "Bader_charge_e": -0.84}, "host_atoms_well_off_their_sites": 1, "levels": {"r²SCAN": {"highest_filled": {"eV": 0.81, "share_near_the_defect": 0.78}, "lowest_empty": {"eV": 4.95, "share_near_the_defect": 0.94}}}, "over_the_lowest_form_eV": {"r²SCAN": 1.03}}], "main_hops": [{"hop": 1, "between_forms": ["C", "E"], "atoms_that_move_A": [["O", 1.91]], "O_at_the_top": {"height_A": 0.46, "neighbours_A": {"Al": [1.72, 1.9], "O": [1.82, 1.85]}, "next_atom_beyond_those_A": 2.4, "Voronoi_volume_A3": 8.7, "Bader_charge_e": -0.87}, "levels": {"r²SCAN": {"highest_filled": {"eV": 0.19, "share_near_the_defect": 0.18}, "lowest_empty": {"eV": 3.27, "share_near_the_defect": 0.95}}}, "top_over_its_two_ends_eV": {"r²SCAN": [0.84, 0.59]}, "top_over_the_lowest_form_eV": {"r²SCAN": 0.99}}, {"hop": 2, "between_forms": ["D", "D"], "atoms_that_move_A": [["O", 2.88], ["O", 1.34]], "O_at_the_top": {"height_A": 0.96, "neighbours_A": {"Al": [1.82, 1.94], "O": [1.91]}, "next_atom_beyond_those_A": 2.14, "Voronoi_volume_A3": 8.5, "Bader_charge_e": -0.89}, "levels": {"r²SCAN": {"highest_filled": {"eV": 0.68, "share_near_the_defect": 0.83}, "lowest_empty": {"eV": 1.87, "share_near_the_defect": 0.98}}, "HSE06": {"highest_filled": {"eV": 0.56, "share_near_the_defect": 0.77}, "lowest_empty": {"eV": 3.08, "share_near_the_defect": 0.99}}}, "top_over_its_two_ends_eV": {"r²SCAN": [1.57, 1.57]}, "top_over_the_lowest_form_eV": {"r²SCAN": 1.8}}, {"hop": 3, "between_forms": ["D", "E"], "atoms_that_move_A": [["O", 2.57]], "O_at_the_top": {"height_A": 0.96, "neighbours_A": {"O": [1.71, 1.93], "Al": [1.75, 1.78]}, "next_atom_beyond_those_A": 2.29, "Voronoi_volume_A3": 8.1, "Bader_charge_e": -0.91}, "levels": {"r²SCAN": {"highest_filled": {"eV": 0.72, "share_near_the_defect": 0.81}, "lowest_empty": {"eV": 3.79, "share_near_the_defect": 0.94}}, "HSE06": {"highest_filled": {"eV": 0.76, "share_near_the_defect": 0.76}, "lowest_empty": {"eV": 5.1, "share_near_the_defect": 0.95}}}, "top_over_its_two_ends_eV": {"r²SCAN": [1.61, 1.45]}, "top_over_the_lowest_form_eV": {"r²SCAN": 1.85}}], "lowest_route_along_[-12-10]": {"hops_in_a_repeat": 4, "repeat_A": {"[-12-10]": 4.76, "[-2021]": 7.0}, "highest_hop": 3, "migration_barrier_eV": {"r²SCAN": 1.85, "HSE06": 2.27, "DD-PBE0": 2.43, "PBEsol": 1.63}}, "lowest_route_along_[-2021]": {"hops_in_a_repeat": 2, "repeat_A": {"[-12-10]": 0.0, "[-2021]": 7.0}, "highest_hop": 2, "migration_barrier_eV": {"r²SCAN": 1.8, "HSE06": 2.27, "DD-PBE0": 2.43, "PBEsol": 1.53}}}], "result": {"in the perfect crystal": {"migration_barrier_eV": {"r²SCAN": 1.21, "HSE06": 1.49, "DD-PBE0": 1.66, "PBEsol": 1.11}}, "along [-12-10]": {"migration_barrier_eV": {"r²SCAN": 1.85, "HSE06": 2.27, "DD-PBE0": 2.43, "PBEsol": 1.63}}, "along [-2021]": {"migration_barrier_eV": {"r²SCAN": 1.8, "HSE06": 2.27, "DD-PBE0": 2.43, "PBEsol": 1.53}}, "segregation_energy_eV_negative_if_bound": {"r²SCAN": -2.12, "HSE06": -2.12, "DD-PBE0": -2.16, "PBEsol": -1.84}, "easiest_top_over_the_lowest_state_in_the_perfect_crystal_eV": {"r²SCAN": -0.32, "HSE06": 0.15, "DD-PBE0": 0.27, "PBEsol": -0.31}, "easiest_direction_less_the_perfect_crystal_eV": {"r²SCAN": 0.59, "HSE06": 0.78, "DD-PBE0": 0.77, "PBEsol": 0.42}, "agreement": "The methods agree on the sign. In r²SCAN, HSE06, DD-PBE0 and PBEsol the migration barrier is higher along the boundary. They span 0.36 eV, or 46% of the largest.", "with_the_segregation_energy_counted": {"about": "That difference plus the segregation energy is the change in the activation energy of the flux that this defect carries, while it's dilute and in equilibrium with the perfect crystal. A strongly bound one soon fills its sites, and then gains less. Another defect may carry more.", "easiest_direction_less_the_perfect_crystal_eV": {"r²SCAN": -1.53, "HSE06": -1.34, "DD-PBE0": -1.4, "PBEsol": -1.42}, "agreement": "The methods agree on the sign. In r²SCAN, HSE06, DD-PBE0 and PBEsol that flux has a lower activation energy along the boundary. They span 0.19 eV, or 12% of the largest."}, "log10_rates": {"about": "The common logarithm of (kT/h) exp(−E/kT), per second, with that migration barrier as E. The prefactor is assumed, and entropies and correlation are left out, so it may be off by a few powers of ten. It's for a defect that is already there.", "at_400_C": {"easiest direction": {"r²SCAN": -0.3, "HSE06": -3.8, "DD-PBE0": -5.0, "PBEsol": 1.7, "spread": 6.7}, "perfect crystal": {"r²SCAN": 4.1, "HSE06": 2.0, "DD-PBE0": 0.7, "PBEsol": 4.8, "spread": 4.1}}, "at_1000_C": {"easiest direction": {"r²SCAN": 6.3, "HSE06": 4.4, "DD-PBE0": 3.8, "PBEsol": 7.4, "spread": 3.6}, "perfect crystal": {"r²SCAN": 8.6, "HSE06": 7.5, "DD-PBE0": 6.9, "PBEsol": 9.0, "spread": 2.1}}}}, "structures": {"of": "the O interstitial, at the boundary, relaxed in r²SCAN", "cell_A": [[4.7595, 6.9977, 0.0], [-4.7595, 6.9977, 0.0], [0.0, -3.3364, 30.8349]], "boundary_at_z_A": 15.42, "symbols": "Al Al Al Al Al Al Al Al O O O O O O O O O O O O O O O O O O O O Al Al Al Al Al Al Al Al Al Al Al Al Al Al Al Al Al Al Al Al Al Al Al Al Al Al Al Al Al Al Al Al Al Al Al Al Al Al Al Al Al Al Al Al Al Al Al Al Al Al Al Al Al Al Al Al Al Al Al Al Al Al Al Al Al Al Al Al Al Al Al Al Al Al Al Al Al Al Al Al Al Al Al Al Al Al Al Al O O O O O O O O O O O O O O O O O O O O O O O O O O O O O O O O O O O O O O O O O O O O O O O O O O O O O O O O O O O O O O O O O O O O O O O O O O O O O O O O O O O O O O O O O O O O O O O O O O O O O O O O O O O O O O O O O O O O O O O O O O O O O", "lowest_form_A": [[3.57, 1.97, 0.23], [3.57, 5.47, 0.23], [1.02, 0.33, 30.48], [1.36, -3.17, 30.48], [3.57, 8.96, 0.23], [3.57, 12.46, 0.23], [1.02, 7.33, 30.48], [1.36, 3.83, 30.48], [2.9, 0.32, 0.64], [4.24, 3.82, 0.64], [2.08, 2.87, 1.11], [0.3, 6.37, 1.11], [1.92, 0.15, 28.7], [0.46, 3.65, 28.7], [2.64, -2.22, 29.34], [4.5, 1.28, 29.34], [1.94, 2.03, 30.24], [0.44, -1.47, 30.24], [2.9, 7.32, 0.64], [4.24, 10.82, 0.64], [2.08, 9.86, 1.11], [0.3, 13.36, 1.11], [1.92, 7.15, 28.7], [0.46, 10.65, 28.7], [2.64, 4.78, 29.34], [4.5, 8.28, 29.34], [1.94, 9.03, 30.24], [0.44, 5.53, 30.24], [3.56, 0.16, 2.32], [3.56, 3.65, 2.32], [1.18, 2.29, 2.7], [1.18, 5.78, 2.7], [1.16, 0.41, 4.8], [1.16, 3.91, 4.8], [3.55, 2.52, 5.28], [3.54, 6.02, 5.28], [3.53, 0.65, 7.34], [3.52, 4.15, 7.35], [1.15, -0.73, 7.81], [1.15, 2.77, 7.81], [1.13, 4.4, 9.88], [1.13, 0.9, 9.88], [3.52, -0.5, 10.35], [3.52, 3.02, 10.35], [3.49, 4.64, 12.47], [3.49, 1.14, 12.42], [1.12, -0.21, 12.86], [1.11, 3.25, 12.84], [1.1, 4.96, 14.88], [1.13, 1.51, 14.98], [3.7, 3.33, 15.57], [3.33, -0.14, 15.39], [3.59, 1.89, 17.78], [3.61, -1.82, 17.69], [1.27, -0.39, 18.16], [1.18, 3.08, 18.16], [1.25, 1.46, 20.27], [1.25, -2.03, 20.26], [3.61, 2.84, 20.78], [3.63, -0.67, 20.75], [3.61, 1.17, 22.82], [3.6, -2.32, 22.82], [1.23, 2.55, 23.29], [1.23, -0.95, 23.29], [1.21, 0.9, 25.36], [1.21, -2.6, 25.36], [3.59, 2.28, 25.84], [3.59, -1.22, 25.84], [3.58, -2.86, 27.92], [3.56, 0.64, 27.92], [1.18, 1.97, 28.37], [1.21, -1.53, 28.37], [3.56, 7.16, 2.32], [3.56, 10.65, 2.32], [1.18, 9.28, 2.7], [1.18, 12.78, 2.7], [1.16, 7.41, 4.8], [1.16, 10.91, 4.8], [3.55, 9.51, 5.28], [3.54, 13.01, 5.28], [3.53, 7.65, 7.35], [3.52, 11.15, 7.35], [1.15, 6.26, 7.81], [1.15, 9.77, 7.81], [1.13, 11.4, 9.89], [1.14, 7.9, 9.87], [3.51, 6.51, 10.36], [3.51, 10.0, 10.36], [3.49, 11.63, 12.46], [3.51, 8.13, 12.48], [1.11, 6.78, 12.85], [1.11, 10.2, 12.84], [1.09, 11.91, 14.82], [1.13, 8.39, 15.01], [3.69, 10.29, 15.57], [3.36, 6.8, 15.55], [3.62, 8.69, 17.71], [3.65, 5.23, 17.69], [1.38, 6.55, 18.27], [1.24, 10.11, 18.19], [1.23, 8.46, 20.28], [1.24, 4.93, 20.3], [3.62, 9.82, 20.74], [3.64, 6.33, 20.76], [3.6, 8.18, 22.82], [3.61, 4.68, 22.83], [1.23, 9.55, 23.3], [1.23, 6.05, 23.3], [1.21, 7.9, 25.36], [1.21, 4.4, 25.36], [3.59, 9.28, 25.84], [3.59, 5.78, 25.84], [3.58, 4.14, 27.92], [3.56, 7.64, 27.92], [1.18, 8.97, 28.38], [1.21, 5.47, 28.37], [4.29, 1.83, 2.05], [2.84, 5.33, 2.05], [0.46, 4.09, 3.0], [1.89, 0.59, 3.0], [4.48, -0.43, 3.76], [2.62, 3.07, 3.76], [0.44, 2.1, 4.56], [1.9, 5.6, 4.55], [2.82, 0.83, 5.53], [4.26, 4.33, 5.53], [0.23, -0.16, 6.31], [2.08, 3.34, 6.31], [4.26, 2.34, 7.09], [2.8, 5.84, 7.09], [0.42, 4.58, 8.07], [1.87, 1.08, 8.07], [4.44, 0.08, 8.84], [2.6, 3.58, 8.85], [1.86, -0.91, 9.63], [0.41, 2.59, 9.63], [4.24, 4.82, 10.6], [2.78, 1.33, 10.6], [0.2, 0.35, 11.4], [2.06, 3.85, 11.4], [4.21, 2.83, 12.15], [2.77, -0.68, 12.15], [0.39, 5.09, 13.11], [1.85, 1.59, 13.12], [2.62, 4.08, 14.09], [4.38, 0.54, 13.9], [1.77, -0.41, 14.57], [0.43, 3.11, 14.52], [2.77, 1.67, 15.74], [4.34, 5.12, 15.78], [2.34, -0.88, 16.8], [0.25, 2.4, 16.71], [2.79, 3.58, 17.39], [4.87, 0.31, 16.18], [1.99, 1.31, 18.45], [0.49, 4.78, 18.44], [4.53, 2.3, 19.3], [2.74, -1.22, 19.25], [0.52, -0.22, 20.0], [1.97, 3.26, 20.01], [4.36, 4.52, 21.02], [2.89, 1.01, 21.01], [0.31, 2.0, 21.78], [2.15, -1.5, 21.78], [2.88, 3.0, 22.57], [4.34, -0.51, 22.56], [1.95, 0.74, 23.55], [0.49, 4.24, 23.55], [4.52, 1.73, 24.33], [2.68, -1.77, 24.32], [0.48, -0.78, 25.1], [1.95, 2.72, 25.1], [4.32, 3.96, 26.11], [2.85, 0.46, 26.11], [0.28, 1.45, 26.85], [2.12, -2.05, 26.85], [2.83, 2.45, 27.66], [4.32, -1.05, 27.66], [4.29, 8.83, 2.05], [2.84, 12.33, 2.05], [0.46, 11.09, 3.0], [1.89, 7.59, 3.0], [4.48, 6.57, 3.76], [2.62, 10.07, 3.76], [0.44, 9.1, 4.55], [1.9, 12.59, 4.55], [2.82, 7.83, 5.53], [4.26, 11.33, 5.53], [0.23, 6.83, 6.3], [2.08, 10.34, 6.31], [4.26, 9.34, 7.09], [2.8, 12.84, 7.09], [0.42, 11.58, 8.07], [1.87, 8.08, 8.06], [4.44, 7.08, 8.86], [2.6, 10.58, 8.86], [1.86, 6.08, 9.62], [0.41, 9.59, 9.63], [4.24, 11.81, 10.61], [2.78, 8.32, 10.6], [0.2, 7.34, 11.36], [2.05, 10.83, 11.41], [4.21, 9.82, 12.16], [2.79, 6.33, 12.15], [0.39, 12.08, 13.1], [1.86, 8.57, 13.12], [2.61, 11.08, 14.09], [4.4, 7.58, 14.08], [1.84, 6.58, 14.53], [0.44, 10.05, 14.55], [2.78, 8.61, 15.8], [4.32, 12.02, 15.84], [2.23, 5.97, 16.79], [0.19, 9.65, 16.84], [2.84, 10.53, 17.37], [4.39, 7.04, 17.37], [2.0, 8.28, 18.47], [0.52, 11.81, 18.44], [4.53, 9.28, 19.23], [2.74, 5.75, 19.27], [0.53, 6.76, 20.02], [1.98, 10.27, 20.0], [4.35, 11.5, 21.01], [2.88, 8.01, 21.01], [0.32, 9.0, 21.8], [2.16, 5.5, 21.79], [2.88, 9.99, 22.56], [4.34, 6.5, 22.56], [1.95, 7.74, 23.55], [0.49, 11.24, 23.56], [4.52, 8.73, 24.33], [2.68, 5.23, 24.33], [0.48, 6.21, 25.1], [1.95, 9.71, 25.1], [4.32, 10.96, 26.11], [2.85, 7.46, 26.11], [0.28, 8.45, 26.85], [2.12, 4.95, 26.85], [2.83, 9.44, 27.66], [4.32, 5.95, 27.66], [-0.22, 7.21, 17.59]], "top_of_the_easiest_route_A": [[3.57, 1.97, 0.23], [3.57, 5.47, 0.23], [1.02, 0.33, 30.48], [1.36, -3.17, 30.48], [3.57, 8.96, 0.23], [3.57, 12.46, 0.23], [1.02, 7.33, 30.48], [1.36, 3.83, 30.48], [2.9, 0.32, 0.64], [4.24, 3.82, 0.64], [2.08, 2.87, 1.11], [0.3, 6.37, 1.11], [1.92, 0.15, 28.7], [0.46, 3.65, 28.7], [2.64, -2.22, 29.34], [4.5, 1.28, 29.34], [1.94, 2.03, 30.24], [0.44, -1.47, 30.24], [2.9, 7.32, 0.64], [4.24, 10.82, 0.64], [2.08, 9.86, 1.11], [0.3, 13.36, 1.11], [1.92, 7.15, 28.7], [0.46, 10.65, 28.7], [2.64, 4.78, 29.34], [4.5, 8.28, 29.34], [1.94, 9.03, 30.24], [0.44, 5.53, 30.24], [3.58, 0.16, 2.32], [3.59, 3.66, 2.32], [1.2, 2.29, 2.7], [1.2, 5.79, 2.7], [1.23, 0.42, 4.81], [1.23, 3.92, 4.81], [3.61, 2.53, 5.28], [3.6, 6.03, 5.28], [3.63, 0.67, 7.36], [3.63, 4.17, 7.36], [1.24, -0.72, 7.82], [1.24, 2.79, 7.82], [1.27, 4.42, 9.9], [1.28, 0.93, 9.88], [3.65, -0.48, 10.36], [3.65, 3.04, 10.37], [3.64, 4.66, 12.49], [3.67, 1.16, 12.44], [1.29, -0.22, 12.81], [1.27, 3.32, 12.93], [1.28, 5.03, 15.06], [1.37, 1.4, 14.86], [3.82, 3.33, 15.54], [3.56, -0.14, 15.47], [3.54, 1.73, 17.69], [3.52, -1.77, 17.72], [1.02, -0.36, 18.13], [1.15, 3.04, 18.24], [1.13, 1.42, 20.29], [1.12, -2.05, 20.24], [3.51, 2.81, 20.75], [3.49, -0.69, 20.72], [3.52, 1.16, 22.82], [3.52, -2.33, 22.81], [1.14, 2.54, 23.29], [1.14, -0.96, 23.28], [1.16, 0.89, 25.36], [1.16, -2.61, 25.35], [3.54, 2.27, 25.84], [3.54, -1.23, 25.83], [3.58, -2.86, 27.92], [3.56, 0.64, 27.92], [1.17, 1.97, 28.37], [1.2, -1.53, 28.37], [3.58, 7.16, 2.32], [3.59, 10.66, 2.32], [1.2, 9.29, 2.7], [1.2, 12.79, 2.7], [1.23, 7.42, 4.81], [1.23, 10.92, 4.81], [3.61, 9.53, 5.28], [3.6, 13.02, 5.28], [3.63, 7.66, 7.36], [3.63, 11.16, 7.36], [1.25, 6.28, 7.82], [1.25, 9.78, 7.82], [1.27, 11.42, 9.89], [1.27, 7.92, 9.9], [3.65, 6.53, 10.36], [3.65, 10.04, 10.38], [3.66, 11.66, 12.49], [3.67, 8.16, 12.47], [1.29, 6.77, 12.87], [1.28, 10.3, 12.87], [1.24, 12.0, 14.93], [1.32, 8.49, 14.88], [3.79, 10.3, 15.55], [3.56, 6.85, 15.58], [3.46, 8.69, 17.78], [3.44, 5.17, 17.75], [1.12, 6.53, 18.16], [1.12, 10.09, 18.18], [1.11, 8.43, 20.25], [1.11, 4.93, 20.28], [3.49, 9.81, 20.75], [3.49, 6.3, 20.74], [3.52, 8.16, 22.82], [3.52, 4.66, 22.82], [1.14, 9.54, 23.28], [1.14, 6.04, 23.29], [1.16, 7.89, 25.36], [1.16, 4.39, 25.36], [3.54, 9.27, 25.84], [3.54, 5.77, 25.84], [3.57, 4.14, 27.92], [3.56, 7.64, 27.92], [1.17, 8.97, 28.37], [1.2, 5.47, 28.37], [4.3, 1.84, 2.05], [2.86, 5.33, 2.05], [0.5, 4.1, 3.01], [1.92, 0.6, 3.01], [4.53, -0.42, 3.77], [2.66, 3.08, 3.77], [0.49, 2.11, 4.56], [1.95, 5.61, 4.56], [2.89, 0.84, 5.54], [4.33, 4.34, 5.54], [0.31, -0.15, 6.31], [2.16, 3.35, 6.32], [4.35, 2.36, 7.1], [2.89, 5.85, 7.1], [0.52, 4.6, 8.08], [1.98, 1.1, 8.07], [4.56, 0.1, 8.86], [2.71, 3.61, 8.87], [1.99, -0.89, 9.63], [0.54, 2.61, 9.64], [4.38, 4.84, 10.62], [2.93, 1.35, 10.61], [0.35, 0.37, 11.38], [2.2, 3.88, 11.43], [4.37, 2.86, 12.18], [2.96, -0.65, 12.12], [0.54, 5.11, 13.19], [2.01, 1.62, 13.1], [2.75, 4.1, 14.08], [4.6, 0.59, 14.04], [2.08, -0.42, 14.44], [0.63, 3.09, 14.66], [2.98, 1.67, 15.68], [4.34, 5.16, 15.78], [1.98, -1.13, 16.62], [0.15, 2.4, 16.86], [2.77, 3.49, 17.39], [4.23, 0.02, 17.33], [1.9, 1.27, 18.51], [0.36, 4.73, 18.44], [4.41, 2.26, 19.25], [2.57, -1.23, 19.19], [0.38, -0.25, 20.0], [1.85, 3.25, 20.02], [4.24, 4.5, 21.0], [2.78, 0.99, 21.02], [0.21, 1.98, 21.79], [2.05, -1.51, 21.76], [2.79, 2.98, 22.56], [4.25, -0.52, 22.55], [1.88, 0.72, 23.55], [0.42, 4.22, 23.55], [4.45, 1.72, 24.32], [2.61, -1.78, 24.32], [0.42, -0.8, 25.1], [1.89, 2.7, 25.1], [4.28, 3.95, 26.11], [2.81, 0.46, 26.11], [0.25, 1.44, 26.85], [2.09, -2.05, 26.84], [2.81, 2.44, 27.66], [4.31, -1.06, 27.66], [4.3, 8.83, 2.05], [2.86, 12.33, 2.05], [0.5, 11.1, 3.01], [1.92, 7.6, 3.01], [4.53, 6.58, 3.76], [2.66, 10.08, 3.77], [0.49, 9.1, 4.56], [1.95, 12.6, 4.56], [2.88, 7.84, 5.54], [4.33, 11.34, 5.54], [0.31, 6.85, 6.32], [2.16, 10.35, 6.32], [4.35, 9.35, 7.1], [2.9, 12.85, 7.1], [0.52, 11.59, 8.08], [1.98, 8.1, 8.08], [4.56, 7.1, 8.86], [2.72, 10.6, 8.87], [1.99, 6.11, 9.64], [0.54, 9.61, 9.64], [4.39, 11.84, 10.63], [2.92, 8.35, 10.62], [0.36, 7.36, 11.42], [2.2, 10.87, 11.41], [4.38, 9.86, 12.2], [2.94, 6.35, 12.17], [0.54, 12.11, 13.12], [2.01, 8.62, 13.12], [2.76, 11.06, 14.06], [4.57, 7.58, 14.01], [1.99, 6.66, 14.57], [0.61, 10.15, 14.58], [2.87, 8.63, 15.8], [4.32, 12.12, 15.79], [2.02, 5.8, 16.71], [0.22, 9.46, 16.77], [2.76, 10.58, 17.33], [3.97, 6.96, 17.61], [1.82, 8.26, 18.43], [0.36, 11.77, 18.43], [4.41, 9.24, 19.28], [2.53, 5.71, 19.27], [0.37, 6.74, 19.97], [1.86, 10.26, 19.97], [4.23, 11.49, 21.0], [2.76, 7.99, 20.99], [0.22, 8.98, 21.78], [2.05, 5.49, 21.79], [2.78, 9.98, 22.55], [4.24, 6.47, 22.55], [1.88, 7.72, 23.55], [0.42, 11.22, 23.54], [4.45, 8.72, 24.32], [2.61, 5.22, 24.32], [0.42, 6.2, 25.1], [1.89, 9.7, 25.1], [4.28, 10.95, 26.11], [2.81, 7.45, 26.11], [0.25, 8.44, 26.85], [2.09, 4.94, 26.85], [2.81, 9.44, 27.66], [4.31, 5.94, 27.66], [0.98, 0.48, 16.38]]}, "run_times": ["search for forms and paths on the learned potential PET-MAD (241 atoms): 17,996 s on 16 vCPUs (AMD EPYC).", "r²SCAN relaxations of forms, paths and saddles in the DFT code, 45 runs (241 to 271 atoms): 144 to 8,644 s each on 8 vCPUs (AMD EPYC, AMD EPYC 9755, Intel Xeon).", "search for forms and paths on the learned potential PET-MAD, 13 runs (241 to 271 atoms): 2 to 10,416 s each on 8 vCPUs (AMD EPYC, Intel Xeon).", "r²SCAN single point, with a search for lower electronic states, in the DFT code, 20 runs (240 to 271 atoms): 257 to 1,802 s each on 8 vCPUs (AMD EPYC, Intel Xeon).", "HSE06 stresses of the perfect crystal, for its lattice, in the DFT code (10 atoms): 20 s on 16 vCPUs (AMD EPYC).", "HSE06 single point, with a search for lower electronic states, in the DFT code, 3 runs (241 atoms): 34 to 161 s each on one H100.", "r²SCAN electronic permittivity of the perfect crystal (10 atoms): 19 s on 16 vCPUs (AMD EPYC).", "DD-PBE0 stresses of the perfect crystal, for its lattice, in the DFT code (10 atoms): 20 s on 16 vCPUs (AMD EPYC).", "DD-PBE0 single point, with a search for lower electronic states, in the DFT code, 3 runs (241 atoms): 40 to 143 s each on one H100.", "PBEsol stresses of the perfect crystal, for its lattice, in the DFT code (10 atoms): 5 s on 16 vCPUs (AMD EPYC).", "PBEsol single point, with a search for lower electronic states, in the DFT code, 8 runs (240 to 271 atoms): 216 to 832 s each on 8 vCPUs (AMD EPYC, Intel Xeon).", "HSE06 single point, with a search for lower electronic states, in the DFT code, 5 runs (240 to 271 atoms): 27 to 35 s each on one H200.", "DD-PBE0 single point, with a search for lower electronic states, in the DFT code, 5 runs (240 to 271 atoms): 33 to 45 s each on one H200.", "r²SCAN band edges of the perfect crystal (10 atoms): 4 s on 16 vCPUs (AMD EPYC).", "HSE06 band edges of the perfect crystal (10 atoms): 11 s on 16 vCPUs (AMD EPYC).", "DD-PBE0 band edges of the perfect crystal (10 atoms): 11 s on 16 vCPUs (AMD EPYC).", "PBEsol band edges of the perfect crystal (10 atoms): 4 s on 16 vCPUs (AMD EPYC)."]}